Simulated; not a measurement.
{"series": "Adsorption of CO on the Cl-ended (100) faces of Si and Ge", "what_changes": "the share of Ge", "about": "These values are gathered from the members' own records, and the series may have further members that aren't given here. A pair of members is compared in the methods that have both. The methods disagree on it if two put it in opposite orders, each by more than any stated margin, and it's otherwise too close to tell if one is within that margin. Signs are counted likewise. A percentage is null where the mean size is within the margin. Agreement between methods doesn't show that they're right.", "quantities": [{"quantity": "adsorption energy, in eV", "methods_and_checks": ["Plane-wave PAW DFT, with one adsorbate in a periodic slab's cell. A learned potential proposed the poses, r²SCAN+rVV10 relaxed the best, and the other functionals took its lowest structure, which they relaxed again on metals and left as it was elsewhere, so another form may be lower in them. Each value is for the lowest structure found in which the adsorbate stays whole, counted from the clean slab and the free adsorbate, and is negative for binding. A member that reacted in every start, or in effect in its lowest structure, is missing. Reactions weren't searched for and no barrier was calculated, so a member with no remark on a lower product may be only metastable too. Members can also differ in their cell, as each one's coverage shows, and unlike surfaces in their slab's thickness and in how fully they're ended."], "members": [{"member": "Si(100)-(2×1), with one Cl on each dimer atom", "note": "0.8 per nm²; no bond to the surface; its class is unchecked against measurements", "r²SCAN+rVV10": -0.1, "rev-vdW-DF2": -0.09, "RPBE-D3": -0.1, "HSE06-D3": -0.12, "ωB97M-V": -0.11}, {"member": "Si₀.₅Ge₀.₅(100)-(2×1), with one Cl on each dimer atom", "note": "0.8 per nm²; no bond to the surface; its class is unchecked against measurements", "r²SCAN+rVV10": -0.1, "rev-vdW-DF2": -0.09, "RPBE-D3": -0.11, "HSE06-D3": -0.12, "ωB97M-V": -0.11}, {"member": "Ge(100)-(2×1), with one Cl on each dimer atom", "note": "0.8 per nm²; no bond to the surface; its class is unchecked against measurements", "r²SCAN+rVV10": -0.1, "rev-vdW-DF2": -0.09, "RPBE-D3": -0.1, "HSE06-D3": -0.12, "ωB97M-V": -0.1}], "agreement": {"margin": 0.05, "all methods": {"on_each_member's_sign": {"agree": 3, "disagree": 0}, "on_each_pair's_order": {"agree": 0, "disagree": 0, "too_close_to_tell": 3}}, "rev-vdW-DF2 against r²SCAN+rVV10": {"on_each_member's_sign": {"agree": 3, "disagree": 0}, "on_each_pair's_order": {"agree": 0, "disagree": 0, "too_close_to_tell": 3}, "mean_difference": 0.01, "mean_absolute_difference_as_percent_of_the_mean_size": 10.0, "mean_absolute_difference_in_changes_between_members_as_percent_of_their_mean_size": null}, "RPBE-D3 against r²SCAN+rVV10": {"on_each_member's_sign": {"agree": 3, "disagree": 0}, "on_each_pair's_order": {"agree": 0, "disagree": 0, "too_close_to_tell": 3}, "mean_difference": -0.00333, "mean_absolute_difference_as_percent_of_the_mean_size": 3.3, "mean_absolute_difference_in_changes_between_members_as_percent_of_their_mean_size": null}, "HSE06-D3 against r²SCAN+rVV10": {"on_each_member's_sign": {"agree": 3, "disagree": 0}, "on_each_pair's_order": {"agree": 0, "disagree": 0, "too_close_to_tell": 3}, "mean_difference": -0.02, "mean_absolute_difference_as_percent_of_the_mean_size": 20.0, "mean_absolute_difference_in_changes_between_members_as_percent_of_their_mean_size": null}, "ωB97M-V against r²SCAN+rVV10": {"on_each_member's_sign": {"agree": 3, "disagree": 0}, "on_each_pair's_order": {"agree": 0, "disagree": 0, "too_close_to_tell": 3}, "mean_difference": -0.00667, "mean_absolute_difference_as_percent_of_the_mean_size": 6.7, "mean_absolute_difference_in_changes_between_members_as_percent_of_their_mean_size": null}}}]}